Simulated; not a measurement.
{"formula": "K3Ac(PO4)2", "space_group": "P2_1/m", "property": "Bader charges", "method": {"name": "r²SCAN, with Bader's analysis of the density", "program": "our DFT code", "known_error": "In our tests on over 100 crystals, our DFT code's and VASP's mean charges of an element differed by 0.01 e in the median, and by about 0.3 e at most, in perchlorates, where our DFT code's match a calculation with all the electrons."}, "notes": ["A Bader charge is not an oxidation state: in a salt it's usually smaller, and in an alloy it also counts how the atoms share the space.", "Our own script averages the atoms' charges, and gives any maximum of the density on a bond between two like atoms of a non-metal or metalloid to those atoms.", "The values leave out spin–orbit coupling.", "The remaining notes are on the crystal's structure and ground state.", "The gap in r²SCAN is typically 20 to 30% too narrow, by our tests."], "structure": {"cell": {"a": 7.578, "b": 5.683, "c": 9.799, "beta": 90.89}, "sites": [["K", "2e", 0.0126, 0.25, 0.1891], ["K", "2e", 0.297, 0.25, 0.9159], ["K", "2e", 0.8605, 0.25, 0.5994], ["Ac", "2e", 0.5115, 0.25, 0.2941], ["P", "2e", 0.2864, 0.25, 0.5754], ["P", "2e", 0.7434, 0.25, 0.918], ["O", "2e", 0.2138, 0.25, 0.427], ["O", "2e", 0.4913, 0.25, 0.5704], ["O", "2e", 0.6894, 0.25, 0.07], ["O", "2e", 0.9433, 0.25, 0.9029], ["O", "4f", 0.2239, 0.0274, 0.6505], ["O", "4f", 0.3362, 0.5283, 0.1519]], "relaxed_in": "r²SCAN", "starting_structure": "a guess, made by putting other elements into another crystal's structure, and relaxing or resizing it with learned potentials"}, "values": {"mean_charges_e": {"K": 0.87, "Ac": 2.4, "P": 3.85, "O": -1.59}, "mean_basin_volumes_Å3": {"K": 18.5, "Ac": 20.9, "P": 2.8, "O": 16.1}}, "ground_state": {"method": "r²SCAN", "program": "our DFT code", "energy_above_hull_meV_per_atom": 0, "magnetic_order": "none"}, "run_times": {"this_property": ["Our DFT code, r²SCAN single point with Bader charges (28 atoms, 90 k-points): 14 s on 16 vCPUs (AMD EPYC)."]}}